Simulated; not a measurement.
{"formula": "SrLa7", "space_group": "Fm-3m", "property": "relaxed structure and formation energy", "method": {"name": "r²SCAN", "program": "dft", "known_error": "On alloys and other crystals with few anions or none in our tests, it missed measured formation enthalpies by 0.05 eV per atom and volumes by 1.5% on average. Its competing phases and elements may have used any of our builds. Put on one zero, their energies agreed within 0.13 meV per atom in nine of ten, but about one magnetic run in fifty ended in another state."}, "notes": ["A learned potential took the relaxation's first steps, and DFT finished it. No distortion of lower symmetry was looked for, except any that an order of spins or orbitals brings, so the crystal may be unstable against one.", "The hull is built from a list of measured and predicted phases of these elements, in the same method. Most of those were relaxed by a learned potential and then loosely by DFT, which in a few left the potential's cell as it was.", "The states at the Fermi level are averaged over about 0.1 eV.", "A label such as La1 counts that element's sites, in the structure's order.", "Our list of phases has no other structure of this formula, so none was compared."], "structure": {"cell": {"a": 10.746}, "sites": [["La", "4a", 0, 0, 0], ["La", "24d", 0, 0.25, 0.25], ["Sr", "4b", 0.5, 0.5, 0.5]], "relaxed_in": "r²SCAN", "before_relaxation": {"source": "a guess, made by putting other elements into a known structure and scaling its cell", "space_group": "Fm-3m", "cell": {"a": 10.685}, "sites": [["La", "4a", 0, 0, 0], ["La", "24d", 0, 0.25, 0.25], ["Sr", "4b", 0.5, 0.5, 0.5]]}}, "values": {"formation_energy_eV_per_atom": 0.077, "energy_above_hull_meV_per_atom": 77, "cohesive_energy_eV_per_atom": 3.59, "band_gap_eV": 0.0, "states_at_fermi_level_per_eV_per_atom": 1.33, "unenhanced_sommerfeld_coefficient_mJ_per_K2_per_mol_of_atoms": 3.15, "density_g_per_cm3": 5.67, "volume_Å3_per_atom": 38.78, "magnetic_order": "none", "dimensions_of_bonding": 3, "is_polar": false, "nearest_neighbours_Å": {"La–La": 3.8, "Sr–La": 3.8}, "neighbours": {"La1": "12 La at 3.80 Å [cuboctahedron]", "La2": "10 La at 3.80 Å and 2 Sr at 3.80 Å [cuboctahedron]", "Sr": "12 La at 3.80 Å [cuboctahedron]"}, "lowest_mixture_of_other_formulas": [{"formula": "La", "share_of_atoms": 0.875}, {"formula": "Sr", "share_of_atoms": 0.125}], "energy_above_that_mixture_meV_per_atom": 77}, "notes_on_the_results": {"notes": ["The formation energy is relative to fcc Sr (ferromagnetic in r²SCAN, unlike the real metal; the moments lower that metal by about 8 meV per Sr atom) and double hcp La.", "No lower state came from starting with parallel or opposed spins."]}, "run_times": {"relaxation_and_ground_state": ["The learned potential PET-MAD, first guess at the structure, which DFT may not use (8 atoms): 9 s on 4 vCPUs (AMD EPYC).", "r²SCAN single point, 11 runs: from 8 s (8 atoms, 5×5×5 k-mesh, light settings) to 2.0 min (16 atoms, 64 k-points, spin-polarised, light settings) on 4 vCPUs (AMD EPYC), summing to 4.5 min.", "r²SCAN relaxation (8 atoms, 5×5×5 k-mesh, 5 steps): 17 s on 4 vCPUs (AMD EPYC).", "r²SCAN relaxation (8 atoms, 7×7×7 k-mesh, 5 steps): 11 s on 16 vCPUs (AMD EPYC).", "r²SCAN single point with band energies (8 atoms, 6×6×6 k-mesh, bands at 47 k-points): 23 s on 4 vCPUs (AMD EPYC).", "Together these used 24 vCPU-minutes."]}}